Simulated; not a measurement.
{"formula": "Ti4RhPt3", "space_group": "Pm", "property": "orbital make-up of the electronic states", "method": {"name": "r²SCAN, with Löwdin's projections of the states", "program": "our DFT code", "known_error": "In our tests on 61 crystals, our DFT code and VASP agreed within 0.05 eV on a centre and 1 point on a share nine times in ten, but another choice of orbitals often changes a share by 10 to 60% of itself, and typically moves a centre by 0.1 eV, or by 0.3 for an early metal's d and 0.7 for a metal's p."}, "notes": ["Our DFT code projects the states on free atoms' orbitals, made orthogonal by Löwdin's method, and our own script averages over energy, so counts and shares are approximate.", "A shell's centre is the mean energy of the middle 80% of its filled states, over all its element's atoms, and its marks are the means around their 10% and 90% points. Its count includes its share of the bonds, so a formally empty shell has one too.", "Energies are from the Fermi level, and states are counted down to −12 eV, or −17 for Ti 3d. A shell may have gaps between its marks, so its centre is a mean and needn't be a level. Weight in a distant band can pull a mark far out, and the centre too.", "Densities of states are of both spins, and are converged to about 5%, except beside narrow peaks and in dips. Those at the Fermi level are averaged over about 0.1 eV, so beside a steep edge they take in its tail.", "The rest of the states lies in shells that aren't named, such as most elements' outer s, or in no orbital, as between the atoms. Most metals' empty p shells aren't projected on, so their neighbours' counts and shares take in part of that weight.", "These states are calculated without spin–orbit coupling, which would split Pt 5d."], "structure": {"cell": {"a": 5.273, "b": 4.3, "c": 5.591, "beta": 90.13}, "sites": [["Ti", "1a", 0, 0, 0], ["Ti", "1a", 0.2223, 0, 0.5034], ["Ti", "1b", 0.4999, 0.5, 0.8188], ["Ti", "1b", 0.7203, 0.5, 0.3281], ["Rh", "1a", 0.6845, 0, 0.609], ["Pt", "1a", 0.5283, 0, 0.1099], ["Pt", "1b", 0.0182, 0.5, 0.7125], ["Pt", "1b", 0.1991, 0.5, 0.2125]], "relaxed_in": "r²SCAN", "starting_structure": "a guess, made by putting other elements into another crystal's structure, and relaxing or resizing it with learned potentials"}, "values": {"filled_shells": {"Ti 3d": {"electrons_per_atom": 2.8, "centre_eV": -2.34, "lower_mark_eV": -5.4, "upper_mark_eV": -0.3}, "Rh 4d": {"electrons_per_atom": 8.3, "centre_eV": -3.13, "lower_mark_eV": -5.1, "upper_mark_eV": -1.8}, "Pt 5d": {"electrons_per_atom": 8.9, "centre_eV": -4.31, "lower_mark_eV": -5.7, "upper_mark_eV": -2.4}}, "states_at_the_fermi_level_per_eV_per_atom": 0.59, "mean_states_per_eV_per_atom_in_ranges_from_the_fermi_level": {"−1.5 to 0 eV": 0.65, "−0.3 to 0 eV": 0.69, "0 to 0.3 eV": 0.55, "0 to 1.5 eV": 1.26}, "shares_at_the_fermi_level_percent": {"Ti 3d": 65, "Pt 5d": 9, "Rh 4d": 4, "the rest": 22}, "states_at_the_fermi_level_per_eV_per_atom_of_its_element": {"Ti 3d": 0.77, "Rh 4d": 0.19, "Pt 5d": 0.14}}, "ground_state": {"method": "r²SCAN", "program": "our DFT code", "energy_above_hull_meV_per_atom": 9, "magnetic_order": "none"}, "notes_on_the_results": {"notes": ["Within 1.5 eV of the Fermi level the density of states, per eV and atom and averaged over about 0.1 eV, is highest (2.43) at +1.20 eV. Within 1.5 eV of the Fermi level it is lowest (0.42) at the lower end of that range."]}, "run_times": {"this_property": ["Our DFT code, r²SCAN single point with density of states (8 atoms, 392 k-points, 2,340-point k-mesh for the density of states): 57 s on 16 vCPUs (AMD EPYC)."]}}